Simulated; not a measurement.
{"series": "Thermal ALD on Co(0001) with Si2H6", "what_changes": "the metal's precursor", "about": "These values are gathered from the members' own records, and the series may have further members that aren't given here. A pair of members is compared in the methods that have both. The methods disagree on it if two put it in opposite orders, each by more than any stated margin, and it's otherwise too close to tell if one is within that margin. Signs are counted likewise. A percentage is null where the mean size is within the margin. Agreement between methods doesn't show that they're right.", "quantities": [{"quantity": "the lowest temperature at which one dose of the precursor by itself leaves a C atom a nm² in broken ligands, in K", "methods_and_checks": ["Our own mean-field simulations of thermal ALD on one face of the film, every 25 °C from 50 to 650 °C, with rate constants from plane-wave DFT: rev-vdW-DF2's structures and vibrations, and each functional's single points. Doses are 10 Pa of the precursor for 2 s and 100 Pa of each co-reactant for 10 s. optB88-vdW is close kin to rev-vdW-DF2, and RPBE has no dispersion, which can give a molecule a false barrier to landing. The model has only the film's own surface and buries free carbon only where a quantity says so, so it can miss the decomposition that ends a real window. It assumes that by-products never return, so that an uphill cycle can run, that a dose of Si or B limits itself, and that just one layer of a compound film can react in a cycle, and mixes freely. It also assumes that H and a co-reactant's own species don't crowd the precursor's, though in DFT's layers they do. Many windows rest on that, so a note gives rev-vdW-DF2's value with shared crowding where it differs. Each cycle has its own list of steps, whose choice can change a carbon-bearing precursor's growth hundreds of times, and decide whether there is any. A full layer can jam, since a step's products need their whole size in it, which can give a false lack of growth. Growth can be very sensitive to those sizes: making one residue 7% smaller cut one cycle's a hundredfold, and giving fragments that differ only in H their own sizes, in place of one, moved some onsets by over 200 K, in several functionals alike. Growth counts as the film's where it's near its composition, the precursor doesn't go on depositing with its residues, and no one foreign solid stays favoured, with over one atom a nm² of its foreign elements on the face, through all the doses (in unlimited growth, the precursor's) of the last cycle, or of most of the last ones where they swing. One usually is after some dose, so a real film may be impure. Growth doesn't count as self-limited where a longer dose of the precursor, or of a co-reactant with Al or Zn, was found to raise the deposit steeply, to several layers. All four functionals put every checked deposition from a halide, a carbonyl or RuO4 too far uphill, by about half of its enthalpy's mean size, so a lack of growth, or etching, may be false even where they agree. This model missed our pass mark against published processes (70% of each outcome right, and temperatures within 50 K, better than guessing their median and 75% in order). So did an earlier version, whose cases guided its changes. It ran at its own doses, on flat faces, and is fitted to no case, but wasn't built blind to any. Growth counted, self-limited or not, at any temperature that the paper tried, unless one foreign solid stayed favoured. The figures are rev-vdW-DF2's. Its new cases are too few for a pass. Of 6 processes that grew the metal, it grew it in 3, but all of those are just old cases with one more dose. In 6 that grew an oxide or a nitride, it grew no metal, but nothing else either. For 7 precursors, its temperatures of decomposition were a mean 219 K from the published ones (42% of the absolute temperature; +162 K with its sign), or 120 K (23%; +40 K) if their carbon can become graphite, against 85 K for guessing their median. Many of the published ones are only upper bounds, and one is disputed. On the old cases, which are no test of the changes, it grew the metal in 19 of the 24 that did (RPBE in 4, and rev-vdW-DF2 in 2 if every adsorbate crowds every other), and wrongly in 3 of the 11 that didn't. It was off by 78 K (16%; +58 K) in 18 lowest reported temperatures of growth, against 47 K for guessing, and by 267 K (50%; +255 K) in 8 of decomposition, or 126 K (24%; +37 K) with graphite, against 86 K. Temperatures outside 50 to 650 °C count as those ends, and without graphite 9 of the 15 precursors didn't decompose below 650 °C. Most of the processes that grew the metal burn the ligands of Ru, Rh or Ir, and none confirms the model's growth from a chloride, or of a silicide or an aluminide. The model also missed our pass mark on published processes for Co, Cu, Ni, Pt, W and four nitrides, with no silicide or aluminide among them. They were listed beforehand, but the model was then changed after runs on closely related cycles, and a few weren't calculated. In rev-vdW-DF2 it grew the metal in 13 of 15 that did (7 if every adsorbate crowds every other, and 4 in RPBE), though two of those were only a Cu precursor's own decomposition. The count stayed at 13 until more of nitrogen's steps were added, which made it 14, but that came after these results had been seen, so the gain is no test. It grew the metal in just 2 of 12 more that had been set aside as poorer tests. It grew a conducting nitride in 2 of 10 that did, and only from 450 °C. Of 28 that gave an oxide, another nitride or nothing, it wrongly grew the conductor in 11 (4 with that crowding), and nothing in 14. With O₂ or O₃ as the only co-reactant, all 12 processes of Co, Cu, Ni and W really gave oxides, but it gave the metal in 7. It was off by a mean 122 K (23% of the absolute temperature; +89 K with its sign) in 11 lowest reported temperatures of growth, most of all on the nitrides, against 79 K for guessing their median. In 11 temperatures of decomposition, many only bounds and none on Cu or Ni, it was off by 264 K (51%; +264 K), or 135 K (26%; +84 K) with graphite, against 66 K. Those figures count as 650 °C the 2 that didn't grow below that, and the 7 that didn't decompose (1 with graphite)."], "members": [{"member": "Co(Me-amd)2", "note": "None up to 923 K in RPBE. Perhaps lower in rev-vdW-DF2, r²SCAN+rVV10 and optB88-vdW. The precursor's carbon has no sink in the model's main runs, so any that stays shuts the face, and limits the growth by assumption. A lack of deposition by the precursor alone, or a window's upper end, is therefore no sign that it's stable. In the other limit, if its carbon can also become graphite with no barrier, which may be too easy, the precursor alone first goes on depositing at 250 °C in rev-vdW-DF2. Only bare C atoms and chains become graphite, so any other fragments can jam the face, and delay that by over 100 K. Each functional takes free Co(Me-amd)2 at its own lowest spin, with 1 unpaired electron in rev-vdW-DF2, but 3 in r²SCAN+rVV10. On the face they all began from rev-vdW-DF2's spin, so one that favours another may bind it too weakly, by up to several tenths of an eV. Near or below the simulated amounts of C*, DFT's layers rebuild the face or react, so their saturation is unsure, and a real face may go on reacting.", "rev-vdW-DF2": 323.0, "r²SCAN+rVV10": 323.0, "optB88-vdW": 323.0}, {"member": "Co(acac)2", "note": "None up to 923 K in RPBE. Perhaps lower in rev-vdW-DF2, r²SCAN+rVV10 and optB88-vdW. With no Hubbard U, rev-vdW-DF2 forms CoO from its elements with a static energy of -1.58 eV, 32% less in size than r²SCAN+rVV10's -2.33, so it may miss an oxide. The precursor's carbon has no sink in the model's main runs, so any that stays shuts the face, and limits the growth by assumption. A lack of deposition by the precursor alone, or a window's upper end, is therefore no sign that it's stable. In the other limit, if its carbon can also become graphite with no barrier, which may be too easy, the precursor alone first goes on depositing at 150 °C in rev-vdW-DF2. Only bare C atoms and chains become graphite, so any other fragments can jam the face, and delay that by over 100 K. Each functional takes free Co(acac)2 at its own lowest spin, with 1 unpaired electron in rev-vdW-DF2, but 3 in r²SCAN+rVV10. On the face they all began from rev-vdW-DF2's spin, so one that favours another may bind it too weakly, by up to several tenths of an eV. Near or below the simulated amounts of C*, DFT's layers rebuild the face or react, so their saturation is unsure, and a real face may go on reacting.", "rev-vdW-DF2": 323.0, "r²SCAN+rVV10": 323.0, "optB88-vdW": 323.0}, {"member": "Co(acac)3", "note": "None up to 923 K in RPBE. Perhaps lower in rev-vdW-DF2, r²SCAN+rVV10 and optB88-vdW. With no Hubbard U, rev-vdW-DF2 forms CoO from its elements with a static energy of -1.58 eV, 32% less in size than r²SCAN+rVV10's -2.33, so it may miss an oxide. As the precursor lands, a ligand already lets go of much of its hold on the metal, so its binding includes that, and its first barriers aren't those of the whole molecule. Whether a search finds such a form is partly chance, and can make similar precursors' binding differ by over 2 eV. The precursor's carbon has no sink in the model's main runs, so any that stays shuts the face, and limits the growth by assumption. A lack of deposition by the precursor alone, or a window's upper end, is therefore no sign that it's stable. In the other limit, if its carbon can also become graphite with no barrier, which may be too easy, the precursor alone first goes on depositing at 175 °C in rev-vdW-DF2. Only bare C atoms and chains become graphite, so any other fragments can jam the face, and delay that by over 100 K. Near or below the simulated amounts of C*, DFT's layers rebuild the face or react, so their saturation is unsure, and a real face may go on reacting.", "rev-vdW-DF2": 323.0, "r²SCAN+rVV10": 323.0, "optB88-vdW": 323.0}, {"member": "Co(iPr-amd)2", "note": "None up to 923 K in RPBE. Perhaps lower in rev-vdW-DF2, r²SCAN+rVV10 and optB88-vdW. As the precursor lands, a ligand already lets go of much of its hold on the metal, so its binding includes that, and its first barriers aren't those of the whole molecule. Whether a search finds such a form is partly chance, and can make similar precursors' binding differ by over 2 eV. The precursor's carbon has no sink in the model's main runs, so any that stays shuts the face, and limits the growth by assumption. A lack of deposition by the precursor alone, or a window's upper end, is therefore no sign that it's stable. In the other limit, if its carbon can also become graphite with no barrier, which may be too easy, the precursor alone first goes on depositing at 375 °C in rev-vdW-DF2. Only bare C atoms and chains become graphite, so any other fragments can jam the face, and delay that by over 100 K. Each functional takes free Co(iPr-amd)2 at its own lowest spin, with 1 unpaired electron in rev-vdW-DF2, but 3 in r²SCAN+rVV10 and 3 in RPBE. On the face they all began from rev-vdW-DF2's spin, so one that favours another may bind it too weakly, by up to several tenths of an eV. Near or below the simulated amounts of C*, DFT's layers rebuild the face or react, so their saturation is unsure, and a real face may go on reacting.", "rev-vdW-DF2": 323.0, "r²SCAN+rVV10": 323.0, "optB88-vdW": 323.0}, {"member": "Co(tmeda)Cl2", "note": "None up to 923 K in RPBE. The precursor's carbon has no sink in the model's main runs, so any that stays shuts the face, and limits the growth by assumption. A lack of deposition by the precursor alone, or a window's upper end, is therefore no sign that it's stable. In the other limit, if its carbon can also become graphite with no barrier, which may be too easy, the precursor alone still stops up to 650 °C in rev-vdW-DF2. Other residues, or fragments that don't reach bare C, can still shut the face, so that is no sign of stability either. Near or below the simulated amounts of C*, DFT's layers rebuild the face or react, so their saturation is unsure, and a real face may go on reacting.", "r²SCAN+rVV10": 498.0}]}, {"quantity": "the lowest temperature at which the precursor by itself goes on depositing if its carbon can also become graphite with no barrier, in K", "methods_and_checks": ["Our own mean-field simulations of thermal ALD on one face of the film, every 25 °C from 50 to 650 °C, with rate constants from plane-wave DFT: rev-vdW-DF2's structures and vibrations, and each functional's single points. Doses are 10 Pa of the precursor for 2 s and 100 Pa of each co-reactant for 10 s. optB88-vdW is close kin to rev-vdW-DF2, and RPBE has no dispersion, which can give a molecule a false barrier to landing. The model has only the film's own surface and buries free carbon only where a quantity says so, so it can miss the decomposition that ends a real window. It assumes that by-products never return, so that an uphill cycle can run, that a dose of Si or B limits itself, and that just one layer of a compound film can react in a cycle, and mixes freely. It also assumes that H and a co-reactant's own species don't crowd the precursor's, though in DFT's layers they do. Many windows rest on that, so a note gives rev-vdW-DF2's value with shared crowding where it differs. Each cycle has its own list of steps, whose choice can change a carbon-bearing precursor's growth hundreds of times, and decide whether there is any. A full layer can jam, since a step's products need their whole size in it, which can give a false lack of growth. Growth can be very sensitive to those sizes: making one residue 7% smaller cut one cycle's a hundredfold, and giving fragments that differ only in H their own sizes, in place of one, moved some onsets by over 200 K, in several functionals alike. Growth counts as the film's where it's near its composition, the precursor doesn't go on depositing with its residues, and no one foreign solid stays favoured, with over one atom a nm² of its foreign elements on the face, through all the doses (in unlimited growth, the precursor's) of the last cycle, or of most of the last ones where they swing. One usually is after some dose, so a real film may be impure. Growth doesn't count as self-limited where a longer dose of the precursor, or of a co-reactant with Al or Zn, was found to raise the deposit steeply, to several layers. All four functionals put every checked deposition from a halide, a carbonyl or RuO4 too far uphill, by about half of its enthalpy's mean size, so a lack of growth, or etching, may be false even where they agree. This model missed our pass mark against published processes (70% of each outcome right, and temperatures within 50 K, better than guessing their median and 75% in order). So did an earlier version, whose cases guided its changes. It ran at its own doses, on flat faces, and is fitted to no case, but wasn't built blind to any. Growth counted, self-limited or not, at any temperature that the paper tried, unless one foreign solid stayed favoured. The figures are rev-vdW-DF2's. Its new cases are too few for a pass. Of 6 processes that grew the metal, it grew it in 3, but all of those are just old cases with one more dose. In 6 that grew an oxide or a nitride, it grew no metal, but nothing else either. For 7 precursors, its temperatures of decomposition were a mean 219 K from the published ones (42% of the absolute temperature; +162 K with its sign), or 120 K (23%; +40 K) if their carbon can become graphite, against 85 K for guessing their median. Many of the published ones are only upper bounds, and one is disputed. On the old cases, which are no test of the changes, it grew the metal in 19 of the 24 that did (RPBE in 4, and rev-vdW-DF2 in 2 if every adsorbate crowds every other), and wrongly in 3 of the 11 that didn't. It was off by 78 K (16%; +58 K) in 18 lowest reported temperatures of growth, against 47 K for guessing, and by 267 K (50%; +255 K) in 8 of decomposition, or 126 K (24%; +37 K) with graphite, against 86 K. Temperatures outside 50 to 650 °C count as those ends, and without graphite 9 of the 15 precursors didn't decompose below 650 °C. Most of the processes that grew the metal burn the ligands of Ru, Rh or Ir, and none confirms the model's growth from a chloride, or of a silicide or an aluminide. The model also missed our pass mark on published processes for Co, Cu, Ni, Pt, W and four nitrides, with no silicide or aluminide among them. They were listed beforehand, but the model was then changed after runs on closely related cycles, and a few weren't calculated. In rev-vdW-DF2 it grew the metal in 13 of 15 that did (7 if every adsorbate crowds every other, and 4 in RPBE), though two of those were only a Cu precursor's own decomposition. The count stayed at 13 until more of nitrogen's steps were added, which made it 14, but that came after these results had been seen, so the gain is no test. It grew the metal in just 2 of 12 more that had been set aside as poorer tests. It grew a conducting nitride in 2 of 10 that did, and only from 450 °C. Of 28 that gave an oxide, another nitride or nothing, it wrongly grew the conductor in 11 (4 with that crowding), and nothing in 14. With O₂ or O₃ as the only co-reactant, all 12 processes of Co, Cu, Ni and W really gave oxides, but it gave the metal in 7. It was off by a mean 122 K (23% of the absolute temperature; +89 K with its sign) in 11 lowest reported temperatures of growth, most of all on the nitrides, against 79 K for guessing their median. In 11 temperatures of decomposition, many only bounds and none on Cu or Ni, it was off by 264 K (51%; +264 K), or 135 K (26%; +84 K) with graphite, against 66 K. Those figures count as 650 °C the 2 that didn't grow below that, and the 7 that didn't decompose (1 with graphite)."], "members": [{"member": "Co(Me-amd)2", "note": "No temperature can be given in RPBE. The precursor's carbon has no sink in the model's main runs, so any that stays shuts the face, and limits the growth by assumption. A lack of deposition by the precursor alone, or a window's upper end, is therefore no sign that it's stable. In the other limit, if its carbon can also become graphite with no barrier, which may be too easy, the precursor alone first goes on depositing at 250 °C in rev-vdW-DF2. Only bare C atoms and chains become graphite, so any other fragments can jam the face, and delay that by over 100 K. Each functional takes free Co(Me-amd)2 at its own lowest spin, with 1 unpaired electron in rev-vdW-DF2, but 3 in r²SCAN+rVV10. On the face they all began from rev-vdW-DF2's spin, so one that favours another may bind it too weakly, by up to several tenths of an eV. Near or below the simulated amounts of C*, DFT's layers rebuild the face or react, so their saturation is unsure, and a real face may go on reacting.", "rev-vdW-DF2": 523.0, "r²SCAN+rVV10": 573.0, "optB88-vdW": 548.0}, {"member": "Co(acac)2", "note": "No temperature can be given in RPBE. With no Hubbard U, rev-vdW-DF2 forms CoO from its elements with a static energy of -1.58 eV, 32% less in size than r²SCAN+rVV10's -2.33, so it may miss an oxide. The precursor's carbon has no sink in the model's main runs, so any that stays shuts the face, and limits the growth by assumption. A lack of deposition by the precursor alone, or a window's upper end, is therefore no sign that it's stable. In the other limit, if its carbon can also become graphite with no barrier, which may be too easy, the precursor alone first goes on depositing at 150 °C in rev-vdW-DF2. Only bare C atoms and chains become graphite, so any other fragments can jam the face, and delay that by over 100 K. Each functional takes free Co(acac)2 at its own lowest spin, with 1 unpaired electron in rev-vdW-DF2, but 3 in r²SCAN+rVV10. On the face they all began from rev-vdW-DF2's spin, so one that favours another may bind it too weakly, by up to several tenths of an eV. Near or below the simulated amounts of C*, DFT's layers rebuild the face or react, so their saturation is unsure, and a real face may go on reacting.", "rev-vdW-DF2": 423.0, "optB88-vdW": 423.0}, {"member": "Co(acac)3", "note": "No temperature can be given in RPBE. With no Hubbard U, rev-vdW-DF2 forms CoO from its elements with a static energy of -1.58 eV, 32% less in size than r²SCAN+rVV10's -2.33, so it may miss an oxide. As the precursor lands, a ligand already lets go of much of its hold on the metal, so its binding includes that, and its first barriers aren't those of the whole molecule. Whether a search finds such a form is partly chance, and can make similar precursors' binding differ by over 2 eV. The precursor's carbon has no sink in the model's main runs, so any that stays shuts the face, and limits the growth by assumption. A lack of deposition by the precursor alone, or a window's upper end, is therefore no sign that it's stable. In the other limit, if its carbon can also become graphite with no barrier, which may be too easy, the precursor alone first goes on depositing at 175 °C in rev-vdW-DF2. Only bare C atoms and chains become graphite, so any other fragments can jam the face, and delay that by over 100 K. Near or below the simulated amounts of C*, DFT's layers rebuild the face or react, so their saturation is unsure, and a real face may go on reacting.", "rev-vdW-DF2": 448.0, "optB88-vdW": 423.0}, {"member": "Co(iPr-amd)2", "note": "No temperature can be given in RPBE. As the precursor lands, a ligand already lets go of much of its hold on the metal, so its binding includes that, and its first barriers aren't those of the whole molecule. Whether a search finds such a form is partly chance, and can make similar precursors' binding differ by over 2 eV. The precursor's carbon has no sink in the model's main runs, so any that stays shuts the face, and limits the growth by assumption. A lack of deposition by the precursor alone, or a window's upper end, is therefore no sign that it's stable. In the other limit, if its carbon can also become graphite with no barrier, which may be too easy, the precursor alone first goes on depositing at 375 °C in rev-vdW-DF2. Only bare C atoms and chains become graphite, so any other fragments can jam the face, and delay that by over 100 K. Each functional takes free Co(iPr-amd)2 at its own lowest spin, with 1 unpaired electron in rev-vdW-DF2, but 3 in r²SCAN+rVV10 and 3 in RPBE. On the face they all began from rev-vdW-DF2's spin, so one that favours another may bind it too weakly, by up to several tenths of an eV. Near or below the simulated amounts of C*, DFT's layers rebuild the face or react, so their saturation is unsure, and a real face may go on reacting.", "rev-vdW-DF2": 648.0, "optB88-vdW": 648.0}, {"member": "Co(tmeda)Cl2", "note": "No temperature can be given in rev-vdW-DF2, r²SCAN+rVV10, optB88-vdW and RPBE. The precursor's carbon has no sink in the model's main runs, so any that stays shuts the face, and limits the growth by assumption. A lack of deposition by the precursor alone, or a window's upper end, is therefore no sign that it's stable. In the other limit, if its carbon can also become graphite with no barrier, which may be too easy, the precursor alone still stops up to 650 °C in rev-vdW-DF2. Other residues, or fragments that don't reach bare C, can still shut the face, so that is no sign of stability either. Near or below the simulated amounts of C*, DFT's layers rebuild the face or react, so their saturation is unsure, and a real face may go on reacting."}]}, {"quantity": "the width of the film's window of self-limited growth up to 400 °C, in K (25 for each temperature in it)", "methods_and_checks": ["Our own mean-field simulations of thermal ALD on one face of the film, every 25 °C from 50 to 650 °C, with rate constants from plane-wave DFT: rev-vdW-DF2's structures and vibrations, and each functional's single points. Doses are 10 Pa of the precursor for 2 s and 100 Pa of each co-reactant for 10 s. optB88-vdW is close kin to rev-vdW-DF2, and RPBE has no dispersion, which can give a molecule a false barrier to landing. The model has only the film's own surface and buries free carbon only where a quantity says so, so it can miss the decomposition that ends a real window. It assumes that by-products never return, so that an uphill cycle can run, that a dose of Si or B limits itself, and that just one layer of a compound film can react in a cycle, and mixes freely. It also assumes that H and a co-reactant's own species don't crowd the precursor's, though in DFT's layers they do. Many windows rest on that, so a note gives rev-vdW-DF2's value with shared crowding where it differs. Each cycle has its own list of steps, whose choice can change a carbon-bearing precursor's growth hundreds of times, and decide whether there is any. A full layer can jam, since a step's products need their whole size in it, which can give a false lack of growth. Growth can be very sensitive to those sizes: making one residue 7% smaller cut one cycle's a hundredfold, and giving fragments that differ only in H their own sizes, in place of one, moved some onsets by over 200 K, in several functionals alike. Growth counts as the film's where it's near its composition, the precursor doesn't go on depositing with its residues, and no one foreign solid stays favoured, with over one atom a nm² of its foreign elements on the face, through all the doses (in unlimited growth, the precursor's) of the last cycle, or of most of the last ones where they swing. One usually is after some dose, so a real film may be impure. Growth doesn't count as self-limited where a longer dose of the precursor, or of a co-reactant with Al or Zn, was found to raise the deposit steeply, to several layers. All four functionals put every checked deposition from a halide, a carbonyl or RuO4 too far uphill, by about half of its enthalpy's mean size, so a lack of growth, or etching, may be false even where they agree. This model missed our pass mark against published processes (70% of each outcome right, and temperatures within 50 K, better than guessing their median and 75% in order). So did an earlier version, whose cases guided its changes. It ran at its own doses, on flat faces, and is fitted to no case, but wasn't built blind to any. Growth counted, self-limited or not, at any temperature that the paper tried, unless one foreign solid stayed favoured. The figures are rev-vdW-DF2's. Its new cases are too few for a pass. Of 6 processes that grew the metal, it grew it in 3, but all of those are just old cases with one more dose. In 6 that grew an oxide or a nitride, it grew no metal, but nothing else either. For 7 precursors, its temperatures of decomposition were a mean 219 K from the published ones (42% of the absolute temperature; +162 K with its sign), or 120 K (23%; +40 K) if their carbon can become graphite, against 85 K for guessing their median. Many of the published ones are only upper bounds, and one is disputed. On the old cases, which are no test of the changes, it grew the metal in 19 of the 24 that did (RPBE in 4, and rev-vdW-DF2 in 2 if every adsorbate crowds every other), and wrongly in 3 of the 11 that didn't. It was off by 78 K (16%; +58 K) in 18 lowest reported temperatures of growth, against 47 K for guessing, and by 267 K (50%; +255 K) in 8 of decomposition, or 126 K (24%; +37 K) with graphite, against 86 K. Temperatures outside 50 to 650 °C count as those ends, and without graphite 9 of the 15 precursors didn't decompose below 650 °C. Most of the processes that grew the metal burn the ligands of Ru, Rh or Ir, and none confirms the model's growth from a chloride, or of a silicide or an aluminide. The model also missed our pass mark on published processes for Co, Cu, Ni, Pt, W and four nitrides, with no silicide or aluminide among them. They were listed beforehand, but the model was then changed after runs on closely related cycles, and a few weren't calculated. In rev-vdW-DF2 it grew the metal in 13 of 15 that did (7 if every adsorbate crowds every other, and 4 in RPBE), though two of those were only a Cu precursor's own decomposition. The count stayed at 13 until more of nitrogen's steps were added, which made it 14, but that came after these results had been seen, so the gain is no test. It grew the metal in just 2 of 12 more that had been set aside as poorer tests. It grew a conducting nitride in 2 of 10 that did, and only from 450 °C. Of 28 that gave an oxide, another nitride or nothing, it wrongly grew the conductor in 11 (4 with that crowding), and nothing in 14. With O₂ or O₃ as the only co-reactant, all 12 processes of Co, Cu, Ni and W really gave oxides, but it gave the metal in 7. It was off by a mean 122 K (23% of the absolute temperature; +89 K with its sign) in 11 lowest reported temperatures of growth, most of all on the nitrides, against 79 K for guessing their median. In 11 temperatures of decomposition, many only bounds and none on Cu or Ni, it was off by 264 K (51%; +264 K), or 135 K (26%; +84 K) with graphite, against 66 K. Those figures count as 650 °C the 2 that didn't grow below that, and the 7 that didn't decompose (1 with graphite)."], "members": [{"member": "Co(Me-amd)2", "note": "The precursor's carbon has no sink in the model's main runs, so any that stays shuts the face, and limits the growth by assumption. A lack of deposition by the precursor alone, or a window's upper end, is therefore no sign that it's stable. In the other limit, if its carbon can also become graphite with no barrier, which may be too easy, the precursor alone first goes on depositing at 250 °C in rev-vdW-DF2. Only bare C atoms and chains become graphite, so any other fragments can jam the face, and delay that by over 100 K. Each functional takes free Co(Me-amd)2 at its own lowest spin, with 1 unpaired electron in rev-vdW-DF2, but 3 in r²SCAN+rVV10. On the face they all began from rev-vdW-DF2's spin, so one that favours another may bind it too weakly, by up to several tenths of an eV. Near or below the simulated amounts of C*, DFT's layers rebuild the face or react, so their saturation is unsure, and a real face may go on reacting.", "rev-vdW-DF2": 0.0, "r²SCAN+rVV10": 0.0, "optB88-vdW": 0.0, "RPBE": 0.0}, {"member": "Co(acac)2", "note": "With no Hubbard U, rev-vdW-DF2 forms CoO from its elements with a static energy of -1.58 eV, 32% less in size than r²SCAN+rVV10's -2.33, so it may miss an oxide. The precursor's carbon has no sink in the model's main runs, so any that stays shuts the face, and limits the growth by assumption. A lack of deposition by the precursor alone, or a window's upper end, is therefore no sign that it's stable. In the other limit, if its carbon can also become graphite with no barrier, which may be too easy, the precursor alone first goes on depositing at 150 °C in rev-vdW-DF2. Only bare C atoms and chains become graphite, so any other fragments can jam the face, and delay that by over 100 K. Each functional takes free Co(acac)2 at its own lowest spin, with 1 unpaired electron in rev-vdW-DF2, but 3 in r²SCAN+rVV10. On the face they all began from rev-vdW-DF2's spin, so one that favours another may bind it too weakly, by up to several tenths of an eV. Near or below the simulated amounts of C*, DFT's layers rebuild the face or react, so their saturation is unsure, and a real face may go on reacting.", "rev-vdW-DF2": 0.0, "r²SCAN+rVV10": 0.0, "optB88-vdW": 0.0, "RPBE": 0.0}, {"member": "Co(acac)3", "note": "With no Hubbard U, rev-vdW-DF2 forms CoO from its elements with a static energy of -1.58 eV, 32% less in size than r²SCAN+rVV10's -2.33, so it may miss an oxide. As the precursor lands, a ligand already lets go of much of its hold on the metal, so its binding includes that, and its first barriers aren't those of the whole molecule. Whether a search finds such a form is partly chance, and can make similar precursors' binding differ by over 2 eV. The precursor's carbon has no sink in the model's main runs, so any that stays shuts the face, and limits the growth by assumption. A lack of deposition by the precursor alone, or a window's upper end, is therefore no sign that it's stable. In the other limit, if its carbon can also become graphite with no barrier, which may be too easy, the precursor alone first goes on depositing at 175 °C in rev-vdW-DF2. Only bare C atoms and chains become graphite, so any other fragments can jam the face, and delay that by over 100 K. Near or below the simulated amounts of C*, DFT's layers rebuild the face or react, so their saturation is unsure, and a real face may go on reacting.", "rev-vdW-DF2": 0.0, "r²SCAN+rVV10": 0.0, "optB88-vdW": 0.0, "RPBE": 0.0}, {"member": "Co(iPr-amd)2", "note": "As the precursor lands, a ligand already lets go of much of its hold on the metal, so its binding includes that, and its first barriers aren't those of the whole molecule. Whether a search finds such a form is partly chance, and can make similar precursors' binding differ by over 2 eV. The precursor's carbon has no sink in the model's main runs, so any that stays shuts the face, and limits the growth by assumption. A lack of deposition by the precursor alone, or a window's upper end, is therefore no sign that it's stable. In the other limit, if its carbon can also become graphite with no barrier, which may be too easy, the precursor alone first goes on depositing at 375 °C in rev-vdW-DF2. Only bare C atoms and chains become graphite, so any other fragments can jam the face, and delay that by over 100 K. Each functional takes free Co(iPr-amd)2 at its own lowest spin, with 1 unpaired electron in rev-vdW-DF2, but 3 in r²SCAN+rVV10 and 3 in RPBE. On the face they all began from rev-vdW-DF2's spin, so one that favours another may bind it too weakly, by up to several tenths of an eV. Near or below the simulated amounts of C*, DFT's layers rebuild the face or react, so their saturation is unsure, and a real face may go on reacting.", "rev-vdW-DF2": 0.0, "r²SCAN+rVV10": 0.0, "optB88-vdW": 0.0, "RPBE": 0.0}, {"member": "Co(tmeda)Cl2", "note": "The precursor's carbon has no sink in the model's main runs, so any that stays shuts the face, and limits the growth by assumption. A lack of deposition by the precursor alone, or a window's upper end, is therefore no sign that it's stable. In the other limit, if its carbon can also become graphite with no barrier, which may be too easy, the precursor alone still stops up to 650 °C in rev-vdW-DF2. Other residues, or fragments that don't reach bare C, can still shut the face, so that is no sign of stability either. Near or below the simulated amounts of C*, DFT's layers rebuild the face or react, so their saturation is unsure, and a real face may go on reacting.", "rev-vdW-DF2": 0.0, "r²SCAN+rVV10": 0.0, "optB88-vdW": 0.0, "RPBE": 0.0}, {"member": "CoCl2", "note": "With shared crowding, 125 K. At 225 °C rev-vdW-DF2 favours solid CoCl2 after CoCl2, by 0.03 eV an atom; and CoSi after Si2H6, by 0.70 eV an atom. The model keeps such atoms on top, for another dose to remove, so a real film may be less pure, or that solid. For this halide the functionals may err downhill. rev-vdW-DF2's enthalpy of 1/2 [CoCl2]2(g) → Co(s) + Cl2(g) at 25 °C is 0.99 eV, 40% under ωB97M-V's 1.66 (which uses the metal's measured sublimation), and optB88-vdW's is near it. So their growth, above all by the precursor alone, may be false or begin too cold. In rev-vdW-DF2 CoCl2's dose is over 10,000 times its vapour pressure at 50 to 225 °C, so it would probably just condense there. The model doesn't let it, so any growth there may be false.", "r²SCAN+rVV10": 300.0, "optB88-vdW": 350.0, "RPBE": 350.0}]}]}